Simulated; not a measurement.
{"material": "P6₃/mmc Ho(10-10) on P-4m2 Ga₂AsP(001) [zincblende (100)]", "family": "metals on semiconductors and insulators", "design": {"substrate": "Ga2AsP", "film": "Ho", "fit": 1}, "method": "One abrupt interface between two stoichiometric slabs in vacuum, at 0 K, with the film strained to the substrate. Indices are on the axes of each space group's standard setting. Each crystal was relaxed beforehand in r²SCAN+rVV10 in VASP. The learned potential PET-MAD ranked its faces and endings, and with D3 chose the arrangement, and but for magnetic metals and some other magnets set the film's thinning and inner displacements and each slab's far face, which DFT holds as they are. r²SCAN+rVV10 in our DFT code (PAW, 480 eV, dipole correction) relaxed up to 6 Å on each side of the interface, and the same atoms of each slab alone, for up to three pairs of endings. The values are those of the pair with the highest work of separation less the cost of its two cuts, which is the potential's less what the bare slabs gain in DFT. Band edges are those of the unstrained bulk crystals in HSE06, plus any spin–orbit shift from r²SCAN in VASP, lined up by the atoms' potentials in each slab's middle, and followed to the interface along any field there.", "check_against_measurements": {"summary": "The barriers were compared with published measurements on 249 pairs, whatever face was measured and with a pair's two barriers related by its measured gap, and were 0.45 eV off for electrons and 0.53 for holes (root mean square), with the largest misses on wide gaps. Their differences between two substrates under one metal beat predicting none, though for electrons only narrowly without the gaps of over 5 eV, but those between two metals on one substrate didn't: they were 0.44 eV off against 0.38, though 70% of those measured at 0.2 eV or more had the right sign. The works were compared with those of 62 pairs, mostly from liquid drops on ceramics or glass and then raised by 28% (the median by which the solid metals' calculated surface energies exceed their liquids' measured surface tensions), and were 0.76 J/m² too high on average, most of all on nitrides, SiC and diamond, and their differences were worse than predicting none (1.04 against 0.54 J/m²). The dipole is unchecked. Where two metals' barriers were calculated to differ by 0.65 eV or more, the measured difference was typically a third of that, so a ranking of metals is the calculation's, and may not hold in real contacts. The 25 electron barriers that were calculated at 0.6 eV or less, with 1.5 eV or more for holes, were 0.5 eV too low on average. About a fifth of the library was added after this comparison: most of its magnets, ordered alloys and semimetals, every crystal of over 24 atoms, and those with Pr, Nd or a noble gas. Eleven electron barriers with those metals, seven of them Cr's, were then 0.77 eV off, or 0.43 without Cr on BN, which was 2.2 eV too low. Three more were stopped unfinished.", "properties": {"electron barrier": {"bar": "missed, with an error in a change of substrate of 0.63 eV, against a bar of 0.40 and 1.31 for predicting no change", "least_change_taken_as_resolved": "0.65 eV"}, "hole barrier": {"bar": "missed, with an error in a change of substrate of 0.80 eV, against a bar of 0.40 and 1.71 for predicting no change", "least_change_taken_as_resolved": "0.8 eV"}}, "failed": {"a barrier's change between two metals on one substrate": "an error of 0.44 eV, against a bar of 0.40 and 0.38 for predicting no change", "work of separation": "an error in a change of 1.04 J/m², against a bar of 0.45 and 0.54 for predicting no change"}}, "warnings": ["Under this face, Ga₂AsP's ordered cell has planes with unlike shares of As and P, where a random alloy's are alike. So its bare levels and the values belong to this ordering and ending, and needn't be the alloy's.", "The 4f electrons of Ho are held in the core, as for a trivalent atom, by pslibrary's PAW files with an added f projector that was set by agreement with VASP.", "Ga₂AsP is a small ordered cell, which stands for a crystal whose mixed atoms are usually disordered. Its gap and band edges may differ from a random one's by a few tenths of an eV.", "Nothing tests how far the two crystals would react in time, or whether this interface could be grown. Other faces, endings or oxygen contents can give very different values."], "caution": "Some of these results are doubtful; see the notes after them.", "substrate": {"formula": "Ga2AsP", "space_group": "P-4m2", "lattice_lengths_A": [3.912, 3.912, 5.561], "face": "(001)", "cells_in_the_ending": 2, "outer_planes_before_relaxing": "Ga, P₂ at 1.3 Å, Ga₂ at 2.7 Å", "on_the_relaxed_bare_face": "each element's outermost atom lies at a depth of 0.0 Å for Ga, 0.2 Å for P and 3.1 Å for As", "hse06_gap_eV": 1.76, "r2scan_rvv10_gap_without_spin_orbit_coupling_eV": 1.45, "spin_orbit_coupling_included": true, "bare_ionisation_energy_eV": 5.09, "bare_electron_affinity_eV": 3.33}, "film": {"formula": "Ho", "space_group": "P6_3/mmc", "lattice_lengths_A": [3.595, 3.595, 5.544], "face": "(10-10)", "cells_in_the_ending": 1, "outer_planes_before_relaxing": "Ho, Ho at 1.0 Å", "note": "The lattice lengths are the unstrained crystal's, and the bare levels the strained film's.", "bare_work_function_eV": 3.5}, "fit": "3 cells of Ho(10-10) on 4 of Ga₂AsP(001), with [0001] along [110], in 61.2 Å² and 88 atoms; the film is strained by +2.6% and −0.2% in the plane and −0.8% along its normal", "values": {"electron_barrier_eV": 0.84, "hole_barrier_eV": 0.92, "work_of_separation_J_per_m2": 2.91, "shortest_distance_across_A": 2.74, "interface_dipole_eV": -0.66}, "standard_errors": {}, "definitions": {"electron_barrier_eV": "The substrate's conduction edge less the Fermi level.", "hole_barrier_eV": "The Fermi level less the substrate's valence edge.", "work_of_separation_J_per_m2": "The energy to part the interface into two relaxed slabs, with the film still strained.", "shortest_distance_across_A": "The shortest distance between an atom of the substrate and one of the film.", "interface_dipole_eV": "How far joining raises the film's levels against the substrate's, from where a common vacuum level puts them."}, "search": ["the learned potential PET-MAD, with D3's dispersion, relaxed 32 placings of 2 pairs of endings, and has a work of separation of 2.89 J/m² for this one", "Ga₂AsP(001) is made neutral by a partly filled outer plane, and ends, before relaxing and in 2 cells of its face, in Ga, P₂ at 1.3 Å, Ga₂ at 2.7 Å", "Ho ends, before relaxing and in one cell of its face, in Ho, Ho at 1.0 Å", "Ga₂AsP's indices are on its ordered cell's axes, and its (001) is the (100) face of its parent zincblende", "the potential has no spin, and was given Y in place of Ho"], "other_endings": ["in the same DFT with Ga₂AsP ending in Ga, As₂ at 1.4 Å, Ga₂ at 2.9 Å, which ranks 0.43 J/m² behind: electron barrier 1.00 eV, hole barrier 0.76 eV, dipole −0.68 eV and work of separation 2.48 J/m², with a bare ionisation energy of 4.94 eV for Ga₂AsP and Ho–Ga nearest across (its joined cell's furthest atom, of Ho, moved 0.47 Å)"], "bonding": "shortest distance across 2.74 Å (Ho–P, the film's atom first); contacts within 1.17 times their covalent radii and 0.7 Å of both atoms' shortest: Ho–P 18.0 per nm² at 2.74–3.28 Å, Ho–Ga 16.3 per nm² at 2.74–3.43 Å", "structure": {"cell_A": [[3.912, 3.912, 0.0], [-7.824, 7.824, 0.0], [0.0, 0.0, 46.08]], "symbols": "Ga As As Ga Ga P P Ga Ga As As Ga Ga P P Ga Ga As As Ga Ga P P Ga Ga As As Ga Ga P P Ga Ga As As Ga Ga P P Ga Ga As As Ga Ga P P Ga Ga As As Ga Ga P P Ga Ga As As Ga Ga P P Ga Ho Ho Ho Ho Ho Ho Ho Ho Ho Ho Ho Ho Ho Ho Ho Ho Ho Ho Ho Ho Ho Ho Ho Ho", "substrate_atoms": 64, "positions_from_the_learned_potential_A": [[-1.96, 3.92, 6.93], [3.59, 3.92, 7.04], [0.32, 3.92, 7.04], [0.0, 5.87, 8.57], [-0.0, 1.96, 8.57], [-5.87, 9.77, 9.94], [-1.95, 1.96, 9.94], [1.96, 3.91, 11.28], [-1.96, 3.91, 11.28], [0.0, 0.0, 12.71], [0.0, 3.91, 12.71], [0.0, 5.87, 14.15], [0.0, 1.96, 14.15], [1.96, 1.96, 15.5], [1.96, 5.87, 15.5], [1.96, 3.91, 16.84], [-1.96, 3.91, 16.84], [0.0, 0.0, 18.28], [0.0, 3.91, 18.28], [0.0, 5.87, 19.71], [0.0, 1.96, 19.71], [1.96, 1.96, 21.06], [1.96, 5.87, 21.06], [1.98, 3.92, 22.39], [-1.97, 3.92, 22.41], [-7.73, 7.83, 23.74], [0.01, 3.95, 23.85], [-0.12, 5.88, 25.36], [0.1, 1.92, 25.18], [2.03, 2.41, 26.67], [0.86, 5.85, 27.59], [2.83, 4.59, 26.97], [-5.87, 7.83, 6.93], [-0.32, 7.83, 7.04], [-3.59, 7.83, 7.04], [-3.91, 9.78, 8.57], [-3.91, 5.87, 8.57], [-1.96, 5.86, 9.94], [-5.87, 5.88, 9.94], [-1.96, 7.82, 11.28], [-5.87, 7.82, 11.28], [-3.91, 3.91, 12.71], [-3.91, 7.82, 12.71], [-3.91, 9.78, 14.15], [-3.91, 5.87, 14.15], [-1.96, 5.87, 15.5], [-1.96, 9.78, 15.5], [-1.96, 7.82, 16.84], [-5.87, 7.82, 16.84], [-3.91, 3.91, 18.28], [-3.91, 7.82, 18.28], [-3.91, 9.78, 19.71], [-3.91, 5.87, 19.71], [-1.96, 5.87, 21.06], [-1.96, 9.78, 21.06], [-1.97, 7.81, 22.41], [-5.81, 7.83, 22.33], [-0.03, 7.79, 23.87], [-3.94, 7.84, 23.86], [-3.93, 9.84, 25.24], [-4.12, 5.86, 25.25], [-2.17, 5.7, 26.52], [-6.01, 6.01, 26.73], [-2.33, 7.75, 27.66], [-1.87, 7.76, 39.15], [-2.53, 4.5, 38.09], [-3.18, 9.07, 36.1], [-3.83, 5.8, 35.05], [-1.89, 7.74, 32.93], [-2.54, 4.44, 31.87], [-3.22, 9.04, 29.93], [-3.91, 5.59, 28.65], [-4.48, 10.37, 39.15], [-5.13, 7.11, 38.09], [2.04, 3.85, 36.1], [-6.44, 8.41, 35.05], [-4.5, 10.4, 32.88], [-5.14, 7.09, 31.86], [2.08, 3.97, 29.68], [-6.27, 8.28, 28.54], [0.74, 5.16, 39.15], [0.08, 1.9, 38.09], [-0.57, 6.46, 36.1], [-1.22, 3.2, 35.05], [0.74, 5.15, 32.93], [0.11, 1.95, 31.7], [-0.65, 6.37, 29.82], [-0.74, 3.43, 27.64]], "relaxed_positions_A": [[-1.96, 3.92, 6.93], [3.59, 3.92, 7.04], [0.32, 3.92, 7.04], [0.0, 5.87, 8.57], [-0.0, 1.96, 8.57], [-5.87, 9.77, 9.94], [-1.95, 1.96, 9.94], [1.96, 3.91, 11.28], [-1.96, 3.91, 11.28], [0.0, 0.0, 12.71], [0.0, 3.91, 12.71], [0.0, 5.87, 14.15], [0.0, 1.96, 14.15], [1.96, 1.96, 15.5], [1.96, 5.87, 15.5], [1.96, 3.91, 16.84], [-1.96, 3.91, 16.84], [0.0, 0.0, 18.28], [0.0, 3.91, 18.28], [0.0, 5.87, 19.71], [0.0, 1.96, 19.71], [1.96, 1.96, 21.06], [1.96, 5.87, 21.06], [1.97, 3.93, 22.4], [-1.97, 3.92, 22.42], [-7.76, 7.84, 23.76], [0.0, 3.96, 23.86], [-0.15, 5.88, 25.39], [0.1, 1.95, 25.22], [2.01, 2.44, 26.7], [0.85, 5.82, 27.57], [2.86, 4.61, 26.99], [-5.87, 7.83, 6.93], [-0.32, 7.83, 7.04], [-3.59, 7.83, 7.04], [-3.91, 9.78, 8.57], [-3.91, 5.87, 8.57], [-1.96, 5.86, 9.94], [-5.87, 5.88, 9.94], [-1.96, 7.82, 11.28], [-5.87, 7.82, 11.28], [-3.91, 3.91, 12.71], [-3.91, 7.82, 12.71], [-3.91, 9.78, 14.15], [-3.91, 5.87, 14.15], [-1.96, 5.87, 15.5], [-1.96, 9.78, 15.5], [-1.96, 7.82, 16.84], [-5.87, 7.82, 16.84], [-3.91, 3.91, 18.28], [-3.91, 7.82, 18.28], [-3.91, 9.78, 19.71], [-3.91, 5.87, 19.71], [-1.96, 5.87, 21.06], [-1.96, 9.78, 21.06], [-1.98, 7.81, 22.41], [-5.83, 7.82, 22.35], [-0.04, 7.79, 23.87], [-3.95, 7.84, 23.87], [-3.96, 9.84, 25.27], [-4.15, 5.86, 25.27], [-2.2, 5.66, 26.54], [-6.03, 6.02, 26.73], [-2.36, 7.75, 27.65], [-1.81, 7.73, 38.96], [-2.47, 4.47, 37.9], [-3.12, 9.03, 35.91], [-3.77, 5.77, 34.86], [-1.83, 7.71, 32.83], [-2.49, 4.39, 31.8], [-3.11, 9.05, 29.95], [-3.91, 5.58, 28.69], [-4.42, 10.33, 38.96], [-5.08, 7.07, 37.9], [2.1, 3.81, 35.91], [-6.38, 8.38, 34.86], [-4.46, 10.39, 32.75], [-5.04, 7.07, 31.8], [2.11, 3.9, 29.63], [-6.19, 8.26, 28.54], [0.79, 5.12, 38.96], [0.14, 1.86, 37.9], [-0.51, 6.42, 35.91], [-1.16, 3.16, 34.86], [0.8, 5.1, 32.81], [0.14, 1.92, 31.65], [-0.65, 6.36, 29.8], [-0.77, 3.44, 27.71]], "largest_force_eV_per_A": 0.025}, "notes_on_the_results": {"known_limit": "Against measurements of liquid metals on crystals with a gap, this method's works of separation did worse than predicting no change. They are those of ideal, clean faces, and can be many times the measured ones, above all on diamond, SiC and nitrides. Where our DFT code holds a lanthanide's 4f shell in the core, it uses pslibrary's PAW files with an added f projector. That projector was set by agreement with VASP, so a repeat in VASP isn't wholly independent. ", "warnings": ["Ga₂AsP's bare levels, and so the dipole, are those of its partly filled plane, and may be far from a real surface's. So may the line-up, where the crystals hardly bond.", "The joined cell has rearranged, moving an atom of Ga in Ga₂AsP by 1.5 Å, and another search could end elsewhere."]}, "run_times": ["structure search with the learned potential PET-MAD and D3 (88 atoms): 127 s on 16 vCPUs (Intel Xeon).", "r²SCAN+rVV10 potentials and edges of a bulk crystal in our DFT code (4 atoms): 7 s on 16 vCPUs (Intel Xeon).", "HSE06 band edges of a bulk crystal in our DFT code (4 atoms): 6 s on 16 vCPUs (AMD EPYC).", "r²SCAN+rVV10 relaxation of a slab in our DFT code, 5 runs (24 to 88 atoms): 46 to 608 s each on 16 vCPUs (AMD EPYC).", "r²SCAN+rVV10 single point of a slab in our DFT code, 5 runs (24 to 88 atoms): 34 to 333 s each on 16 vCPUs (AMD EPYC)."]}